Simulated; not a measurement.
{"reaction": "Ru(cymene) + H2S → RuH(cymene)(SH)", "what": "Oxidative addition in the gas: the metal inserts into the S–H bond of H2S.", "abbreviations": {"cymene": "p-cymene, C10H14"}, "about": "One reaction of two uncharged molecules in the gas. The first is a precursor for atomic layer or chemical vapour deposition, a fragment of one or the product of its earlier exchanges, and the other a co-reactant, etchant, by-product or radical that it may meet. Such reactions run where doses overlap, and are only analogues of those on a surface. The reaction was listed by rule, so the same pair may react faster in another way, and its molecules may never have been made. Each is taken as a monomer, though some, such as BH3 and many of Al's, dimerise. Formulas show which atoms are joined, and no multiple bonds.", "method": {"program": "PySCF 2.15.1, in Gaussian basis sets with density fitting. Elements beyond Kr have scalar-relativistic core potentials, and lighter ones no relativity.", "search": "The learned potential OrbMol-v2 searched each molecule's shapes, conformers and spins. It sought the path from random guesses with the bonds half made, and by drawing the free molecules together, and followed each saddle down on both sides. Isomers of one complex are taken to interconvert freely.", "structures": "The lowest few forms of each molecule and the lowest path's saddles were relaxed in ωB97X-D3(BJ), in def2-TZVP with def2-SVP on C and H. So were that path's intermediates, and the reactants' complex and the deepest one where the potential binds them by over 34 kJ/mol, in one whole spin. That functional also gave the harmonic vibrations (by finite differences), the dipoles, the Mayer bond orders and the Hirshfeld charges, whose free atoms are spherical, spin-restricted Hartree–Fock ones. A structure that is marked as repeated is ωB97X-V's instead, as are its vibrations.", "energies": "Single points on those structures in def2-TZVPD, with no counterpoise correction. ωB97M-V is the main method, and each molecule has the spin that is lowest in it. Open shells are unrestricted, and so is a singlet saddle, pair's complex or molecule with a partly filled d shell, where ωB97X-D3(BJ) finds that lower. Those states were tested for stability only in that functional, from which the others start. The d⁰ molecules of Cr, Ru and Os were tested too, unless a doubt says otherwise, but are taken as open shells only where all four functionals prefer that by 8 kJ/mol or more, since exact exchange favours it. Other singlet molecules are restricted and untested. r²SCAN has no exact exchange, and usually puts barriers too low. Spin–orbit coupling is left out, but for the levels of free O, OH and halogen atoms, which are from separate first-order PBE0 runs in our DFT code.", "thermal_terms": "Ideal gases at 1 bar, of rigid rotors with unscaled harmonic vibrations, each in one conformer. The entropy of modes under about 100 cm⁻¹ is damped by Grimme's formula. All the methods share these terms.", "rates": "Transition-state theory from the free reactants over each saddle, with Eckart's tunnelling. That is in series with their meeting, as hard spheres 5 Å across, and with the products' parting, by detailed balance with such a meeting (or for a single product, with its falling apart at kT/h). They're forward rates, in the limit of high pressure, with any complex in a steady state. An error of 10 kJ/mol changes one eightfold at 300 °C. The shared entropies' error can be tenfold too, and isn't in the spread."}, "known_errors": ["Against measurements on small molecules, ωB97M-V missed three of our five marks. Its reaction enthalpies are off by 7 kJ/mol on average (8%) in 27 cases with no transition metal, which passed, and by 20 (24%) in 14 with one, which missed. Its 16 rates of abstraction are off threefold on average, which passed. Its 12 other rates are off twentyfold, and their changes between like cases by 106%, which missed. The worst are its only two of transition metals: Ti(NMe2)4 with NH3 is ten million times too slow, for no known reason, and Fe(CO)4 with H2, which changes spin, 20,000 times too fast. Its 20 activation energies are off by 7 kJ/mol (42%), which missed. In that order CCSD(T), which lacks that Ti case, is off by 6%, 16%, elevenfold, eightfold and 21%. Four more cases have no calculated rate. Nearly all the rates are of silanes and germanes, and none is of Mo, W, Ru, Rh or Ir, nor of an exchange between centres, a silylation, an addition to an oxo or a transfer of O.", "In 47 random cases with a rate, most of them small, a separate search from other random starts gave one over ten times higher in 1 (2%), by 300,000 times, and over ten times lower in 2.", "DFT refines only the potential's lowest saddle for a stage, unless that fails. "], "molecules": {"Ru(cymene)": {"repeated": "So it was repeated in ωB97X-V, which gave any structure and vibrations here. ", "spin": "triplet", "other_spins_over_it_kJ_mol": {"singlet, as one determinant that mixes spins (⟨S²⟩ is 1.01 in ωB97M-V), so the pure spin's gap can be twice this": {"ωB97M-V": 33.0, "PW6B95-D3(BJ)": 28.9, "PBE0-D3(BJ)": 31.7, "r²SCAN-D4": 36.2}}, "charges_e": ["Ru +0.19"], "dipole_D": 0.45, "symmetry_number": 1}, "H2S": {"spin": "singlet", "reacting_bonds": ["S–H 1.34 Å, order 0.99"], "charges_e": ["S -0.13"], "dipole_D": 1.16, "symmetry_number": 2}, "RuH(cymene)(SH)": {"spin": "singlet", "reacting_bonds": ["Ru–S 2.24 Å, order 1.15", "Ru–H 1.61 Å, order 0.91"], "charges_e": ["Ru +0.26"], "dipole_D": 4.7, "symmetry_number": 1}}, "the_parted_bond_in_the_product": "S–H 2.66 Å, order 0.04", "reaction_enthalpy_at_298_K_kJ_mol": {"ωB97M-V": -236.4, "PW6B95-D3(BJ)": -241.9, "PBE0-D3(BJ)": -249.1, "r²SCAN-D4": -279.8, "range": "43.4 kJ/mol, 17% of their mean size", "signs": "agree"}, "of_which_zero_point_kJ_mol": 13.6, "reaction_entropy_at_298_K_J_mol_K": -173.8, "ωB97M-V_reaction_free_energy_at_1_bar_kJ_mol": {"100 °C": -171.2, "200 °C": -153.4, "300 °C": -135.7, "400 °C": -118.1}, "paths": [{"whole_spin": "singlet", "tries": 88, "path": "The lowest found. A lower one may exist.", "stages": [{"saddle_between": "the reactants' complex and the product, by descents in DFT", "imaginary_mode_cm-1": "549i", "enthalpy_over_the_free_reactants_at_298_K_kJ_mol": {"ωB97M-V": -52.1, "PW6B95-D3(BJ)": -56.6, "PBE0-D3(BJ)": -64.4, "r²SCAN-D4": -77.3, "range": "25.2 kJ/mol, 40% of their mean size", "signs": "agree"}, "of_which_zero_point_kJ_mol": 4.3, "entropy_at_298_K_J_mol_K": -151.6, "parting": ["S–H 1.38 Å, order 0.86"], "forming": ["Ru–S 2.40 Å, order 0.57", "Ru–H 2.23 Å, order 0.12"], "charge_on_the_first_reactants_atoms_e": -0.07, "spin_on_them": 0.06, "structure_Å": "Ru 0.00 0.00 0.00; C -0.32 1.06 -3.24; H -1.33 1.49 -3.10; H 0.42 1.87 -3.12; H -0.26 0.69 -4.28; C -0.07 -0.05 -2.25; C -1.15 -0.83 -1.74; H -2.17 -0.61 -2.06; C -0.91 -1.85 -0.78; H -1.75 -2.43 -0.38; C 0.41 -2.14 -0.32; C 0.65 -3.27 0.67; H -0.32 -3.46 1.16; C 1.66 -2.92 1.76; H 1.71 -3.73 2.51; H 2.67 -2.79 1.35; H 1.38 -1.98 2.27; C 1.05 -4.54 -0.08; H 0.30 -4.81 -0.84; H 1.17 -5.39 0.61; H 2.02 -4.40 -0.60; C 1.49 -1.37 -0.85; H 2.51 -1.55 -0.51; C 1.25 -0.34 -1.81; H 2.09 0.25 -2.19; S -0.85 2.15 0.65; H -0.39 2.39 1.89; H -1.63 1.09 1.05"}]}, {"whole_spin": "triplet", "tries": 184, "path": "The lowest found. A lower one may exist.", "stages": [{"saddle_between": "the reactants' complex and the product, by descents on the potential, whose saddle is like this one", "imaginary_mode_cm-1": "489i", "enthalpy_over_the_free_reactants_at_298_K_kJ_mol": {"ωB97M-V": -82.4, "PW6B95-D3(BJ)": -85.5, "PBE0-D3(BJ)": -94.7, "r²SCAN-D4": -108.8, "range": "26.4 kJ/mol, 28% of their mean size", "signs": "agree"}, "of_which_zero_point_kJ_mol": 6.0, "entropy_at_298_K_J_mol_K": -143.1, "parting": ["S–H 1.38 Å, order 0.86"], "forming": ["Ru–S 2.41 Å, order 0.56", "Ru–H 2.21 Å, order 0.11"], "charge_on_the_first_reactants_atoms_e": -0.07, "spin_on_them": 1.85, "structure_Å": "Ru 0.00 0.00 0.00; C 0.71 3.32 -0.33; H 1.14 3.42 0.68; H 1.26 4.01 -0.99; H -0.34 3.64 -0.29; C 0.82 1.90 -0.83; C 1.89 1.05 -0.41; H 2.62 1.42 0.32; C 1.99 -0.28 -0.89; H 2.81 -0.92 -0.54; C 1.04 -0.80 -1.83; C 1.22 -2.21 -2.37; H 1.76 -2.78 -1.59; C -0.10 -2.93 -2.63; H -0.65 -2.48 -3.47; H 0.08 -3.99 -2.90; H -0.76 -2.91 -1.75; C 2.09 -2.18 -3.63; H 3.07 -1.70 -3.43; H 1.60 -1.61 -4.43; H 2.28 -3.20 -4.01; C 0.00 0.05 -2.26; H -0.75 -0.32 -2.96; C -0.12 1.38 -1.76; H -0.96 2.01 -2.09; S -2.03 -1.09 0.70; H -1.98 -1.17 2.04; H -0.95 -1.92 0.53"}]}], "rates": {"whole_spin": "triplet", "°C": [100, 200, 300, 400], "log10_rate_constant_cm3_per_molecule_and_s": {"ωB97M-V": [-9.4, -9.3, -9.3, -9.3], "PW6B95-D3(BJ)": [-9.4, -9.3, -9.3, -9.3], "PBE0-D3(BJ)": [-9.4, -9.3, -9.3, -9.3], "r²SCAN-D4": [-9.4, -9.3, -9.3, -9.3], "range": [0.0, 0.0, 0.0, 0.0]}, "ωB97M-V_log10_chance_per_collision": [0.0, 0.0, 0.0, 0.0], "ωB97M-V_limited_at_300_°C_by": "the reactants' meeting, so this is only a ceiling, and the need to line up can make the real rate far lower", "ωB97M-V_tunnelling_factor_at_the_highest_saddle": [1.0, 1.0, 1.0, 1.0]}, "doubts": ["A single product has to lose its energy in collisions, so at a reactor's low pressure the rate can be far lower, or the product may fall apart in another way.", "Some of these results are doubtful; see the notes after them."], "notes_on_the_results": {"doubts": ["The singlet saddle mixes spins (⟨S²⟩ is 1.00 in ωB97M-V, for 0), so one determinant describes it poorly, and nothing was projected out.", "The rate is the triplet path's, which the products in their lowest spins can reach only by a change of spin. That crossing wasn't calculated, and can make it far slower, unless they can first form in that spin at little cost.", "Its highest saddle lies below the free reactants in electronic energy, where transition-state theory overstates the rate. No barrier was sought on the way into the complex before it."]}, "run_times": ["search over shapes, conformers and spins, with the learned potential OrbMol-v2, 2 runs (25 to 28 atoms): 116 to 196 s each on 16 vCPUs (AMD EPYC, Intel Xeon).", "ωB97X-D3(BJ) relaxations and vibrations, and single points in four functionals, in PySCF, 2 runs (25 to 28 atoms): 4,987 to 6,120 s each on 16 vCPUs (AMD EPYC, Intel Xeon).", "search over shapes, conformers and spins, with the learned potential OrbMol-v2 (3 atoms): 6 s on 4 vCPUs (Intel Xeon).", "ωB97X-D3(BJ) relaxations and vibrations, and single points in four functionals, in PySCF (3 atoms): 7 s on 4 vCPUs (Intel Xeon).", "search for a reaction's path, with the learned potential OrbMol-v2, 3 runs (28 atoms): 674 to 1,434 s each on 16 vCPUs (AMD EPYC, Intel Xeon).", "ωB97X-D3(BJ) single points along a path, and a saddle search from its top, in PySCF (28 atoms): 19,963 s on 16 vCPUs (AMD EPYC).", "ωB97X-D3(BJ) saddle search and vibrations, and single points in four functionals, in PySCF (28 atoms): 4,133 s on 16 vCPUs (AMD EPYC).", "ωB97X-V relaxations and vibrations, and single points in four functionals, in PySCF (25 atoms): 3,333 s on 32 vCPUs (Intel Xeon)."]}